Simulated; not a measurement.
{"series": "Single impacts of Ar at 25 eV on TiN(111), along the normal, aimed at point 1 of an evenly scattered sequence", "what_changes": "the surface's ending or coverage, and with it the atoms at the aim", "about": "These values are gathered from the members' own records, and the series may have further members that aren't given here. A pair of members is compared in the methods that have both. The methods disagree on it if two put it in opposite orders, each by more than any stated margin, and it's otherwise too close to tell if one is within that margin. Signs are counted likewise. A percentage is null where the mean size is within the margin. Agreement between methods doesn't show that they're right.", "quantities": [{"quantity": "the share of its energy that the projectile takes away, in %", "methods_and_checks": ["Each value is from one trajectory of a neutral atom into a slab at rest, by Born–Oppenheimer dynamics in VASP in the functional that is named. It hasn't been checked against measurements. The periodic cells are small, which can change what leaves and the damage. Such cells were tested against much larger ones with Ar, on a learned potential. Where either cell lost an atom off its top, both lost as many in about 70%. The counts of broken bonds differed by 28% of their mean. Bonds are judged by distance."], "members": [{"member": "TiN(111), with a full layer of F in the places of the next N", "note": "In r²SCAN: The Ar is reflected, and keeps 1.42 eV (5.7% of its energy). Nothing else leaves within 280 fs. No bond is left broken or new. Its own record lists a doubt.", "r²SCAN": 5.7}, {"member": "TiN(111), with a full layer of NH in the places of the next N", "note": "In r²SCAN: The Ar is reflected, and keeps 3.77 eV (15.1% of its energy). Nothing else leaves within 237 fs. No bond is left broken or new.", "r²SCAN": 15.1}, {"member": "TiN(111), with a full layer of O in the places of the next N", "note": "In r²SCAN: The Ar is reflected, and keeps 2.86 eV (11.4% of its energy). Nothing else leaves within 259 fs. No bond is left broken or new.", "r²SCAN": 11.4}, {"member": "TiN(111), with a full layer of O in the places of the next N, and H on one O in three", "note": "In r²SCAN: The Ar is reflected, and keeps 3.30 eV (13.2% of its energy). Nothing else leaves within 386 fs. No bond is left broken or new.", "r²SCAN": 13.2}]}, {"quantity": "the projectile's greatest depth beneath the top layer of Ti atoms, in Å", "methods_and_checks": ["Each value is from one trajectory of a neutral atom into a slab at rest, by Born–Oppenheimer dynamics in VASP in the functional that is named. It hasn't been checked against measurements. That layer's height is the one above which the slab at rest has about one such atom per 30 Å²."], "members": [{"member": "TiN(111), with a full layer of F in the places of the next N", "note": "Its highest Ti, which is bonded to 3 N and 3 F, lies 0.0 Å above that layer, and its highest atom of any kind 1.2 Å. Its own record lists a doubt.", "r²SCAN": -1.49}, {"member": "TiN(111), with a full layer of NH in the places of the next N", "note": "Its highest Ti, which is bonded to 6 N, lies 0.0 Å above that layer, and its highest atom of any kind 2.1 Å.", "r²SCAN": -1.25}, {"member": "TiN(111), with a full layer of O in the places of the next N", "note": "Its highest Ti, which is bonded to 3 N and 3 O, lies 0.0 Å above that layer, and its highest atom of any kind 0.9 Å.", "r²SCAN": -1.32}, {"member": "TiN(111), with a full layer of O in the places of the next N, and H on one O in three", "note": "Its highest Ti, which is bonded to 3 N and 3 O, lies 0.0 Å above that layer, and its highest atom of any kind 2.1 Å.", "r²SCAN": -1.16}]}, {"quantity": "the greatest kinetic energy of any of the slab's atoms, in eV", "methods_and_checks": ["Each value is from one trajectory of a neutral atom into a slab at rest, by Born–Oppenheimer dynamics in VASP in the functional that is named. It hasn't been checked against measurements."], "members": [{"member": "TiN(111), with a full layer of F in the places of the next N", "note": "Its own record lists a doubt.", "r²SCAN": 7.69}, {"member": "TiN(111), with a full layer of NH in the places of the next N", "r²SCAN": 5.09}, {"member": "TiN(111), with a full layer of O in the places of the next N", "r²SCAN": 9.35}, {"member": "TiN(111), with a full layer of O in the places of the next N, and H on one O in three", "r²SCAN": 4.75}]}, {"quantity": "the potential energy at the step with the greatest force on the projectile, in eV", "methods_and_checks": ["Single points in VASP on structures from one r²SCAN trajectory for each member, counted from the slab at rest and the projectile far away. All the methods share those structures, and what an impact leaves is partly chance, so their agreement doesn't make a jump between members a trend. No such energy has been checked against a measurement."], "members": [{"member": "TiN(111), with a full layer of F in the places of the next N", "note": "Its own record lists a doubt.", "r²SCAN": 15.01, "r²SCAN+rVV10": 14.76, "PBEsol": 13.98, "RPBE": 16.03}, {"member": "TiN(111), with a full layer of NH in the places of the next N", "r²SCAN": 16.96, "r²SCAN+rVV10": 16.71, "PBEsol": 15.71, "RPBE": 17.77}, {"member": "TiN(111), with a full layer of O in the places of the next N", "r²SCAN": 9.84, "r²SCAN+rVV10": 9.63, "PBEsol": 9.14, "RPBE": 10.33}, {"member": "TiN(111), with a full layer of O in the places of the next N, and H on one O in three", "r²SCAN": 15.54, "r²SCAN+rVV10": 15.29, "PBEsol": 14.54, "RPBE": 16.57}], "agreement": {"margin": 0.2, "all methods": {"on_each_member's_sign": {"agree": 4, "disagree": 0}, "on_each_pair's_order": {"agree": 6, "disagree": 0}}, "r²SCAN+rVV10 against r²SCAN": {"on_each_member's_sign": {"agree": 4, "disagree": 0}, "on_each_pair's_order": {"agree": 6, "disagree": 0}, "mean_difference": -0.24, "mean_absolute_difference_as_percent_of_the_mean_size": 1.7, "mean_absolute_difference_in_changes_between_members_as_percent_of_their_mean_size": 0.5}, "PBEsol against r²SCAN": {"on_each_member's_sign": {"agree": 4, "disagree": 0}, "on_each_pair's_order": {"agree": 6, "disagree": 0}, "mean_difference": -0.995, "mean_absolute_difference_as_percent_of_the_mean_size": 6.9, "mean_absolute_difference_in_changes_between_members_as_percent_of_their_mean_size": 7.7}, "RPBE against r²SCAN": {"on_each_member's_sign": {"agree": 4, "disagree": 0}, "on_each_pair's_order": {"agree": 6, "disagree": 0}, "mean_difference": 0.838, "mean_absolute_difference_as_percent_of_the_mean_size": 5.8, "mean_absolute_difference_in_changes_between_members_as_percent_of_their_mean_size": 8.4}}}]}